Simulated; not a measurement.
{"series": "Adsorption of light diatomic gases on Ge(100)-(2×1), with one H on each dimer atom", "what_changes": "the molecule", "about": "These values are gathered from the members' own records, and the series may have further members that aren't given here. A pair of members is compared in the methods that have both. The methods disagree on it if two put it in opposite orders, each by more than any stated margin, and it's otherwise too close to tell if one is within that margin. Signs are counted likewise. A percentage is null where the mean size is within the margin. Agreement between methods doesn't show that they're right.", "quantities": [{"quantity": "adsorption energy, in eV", "methods_and_checks": ["Plane-wave PAW DFT, with one adsorbate in a periodic slab's cell. A learned potential proposed the poses, r²SCAN+rVV10 relaxed the best, and the other functionals took its lowest structure, which they relaxed again on metals and left as it was elsewhere, so another form may be lower in them. Each value is for the lowest structure found in which the adsorbate stays whole, counted from the clean slab and the free adsorbate, and is negative for binding. A member that reacted in every start, or in effect in its lowest structure, is missing. Reactions weren't searched for and no barrier was calculated, so a member with no remark on a lower product may be only metastable too. Members can also differ in their cell, as each one's coverage shows, and unlike surfaces in their slab's thickness and in how fully they're ended."], "members": [{"member": "H2", "note": "0.8 per nm²; no bond to the surface; its class is unchecked against measurements", "r²SCAN+rVV10": -0.05, "rev-vdW-DF2": -0.05, "RPBE-D3": -0.07, "HSE06-D3": -0.09, "ωB97M-V": -0.09}, {"member": "N2", "note": "0.8 per nm²; no bond to the surface; its class is unchecked against measurements", "r²SCAN+rVV10": -0.12, "rev-vdW-DF2": -0.1, "RPBE-D3": -0.11, "HSE06-D3": -0.15, "ωB97M-V": -0.15}, {"member": "CO", "note": "0.8 per nm²; no bond to the surface; its class is unchecked against measurements", "r²SCAN+rVV10": -0.17, "rev-vdW-DF2": -0.14, "RPBE-D3": -0.14, "HSE06-D3": -0.21, "ωB97M-V": -0.2}, {"member": "NO", "note": "0.8 per nm²; no bond to the surface; the search also met a lower product of a reaction, at -0.70 eV in r²SCAN+rVV10; its class is unchecked against measurements", "r²SCAN+rVV10": -0.23, "rev-vdW-DF2": -0.23, "RPBE-D3": -0.18, "HSE06-D3": -0.16, "ωB97M-V": -0.15}], "agreement": {"margin": 0.05, "all methods": {"on_each_member's_sign": {"agree": 3, "disagree": 0, "too_close_to_tell": 1}, "on_each_pair's_order": {"agree": 2, "disagree": 0, "too_close_to_tell": 4}}, "rev-vdW-DF2 against r²SCAN+rVV10": {"on_each_member's_sign": {"agree": 3, "disagree": 0, "too_close_to_tell": 1}, "on_each_pair's_order": {"agree": 4, "disagree": 0, "too_close_to_tell": 2}, "mean_difference": 0.0125, "mean_absolute_difference_as_percent_of_the_mean_size": 8.8, "mean_absolute_difference_in_changes_between_members_as_percent_of_their_mean_size": 18.6}, "RPBE-D3 against r²SCAN+rVV10": {"on_each_member's_sign": {"agree": 3, "disagree": 0, "too_close_to_tell": 1}, "on_each_pair's_order": {"agree": 3, "disagree": 0, "too_close_to_tell": 3}, "mean_difference": 0.0175, "mean_absolute_difference_as_percent_of_the_mean_size": 19.3, "mean_absolute_difference_in_changes_between_members_as_percent_of_their_mean_size": 39.0}, "HSE06-D3 against r²SCAN+rVV10": {"on_each_member's_sign": {"agree": 3, "disagree": 0, "too_close_to_tell": 1}, "on_each_pair's_order": {"agree": 3, "disagree": 0, "too_close_to_tell": 3}, "mean_difference": -0.01, "mean_absolute_difference_as_percent_of_the_mean_size": 31.6, "mean_absolute_difference_in_changes_between_members_as_percent_of_their_mean_size": 57.6}, "ωB97M-V against r²SCAN+rVV10": {"on_each_member's_sign": {"agree": 3, "disagree": 0, "too_close_to_tell": 1}, "on_each_pair's_order": {"agree": 3, "disagree": 0, "too_close_to_tell": 3}, "mean_difference": -0.005, "mean_absolute_difference_as_percent_of_the_mean_size": 31.6, "mean_absolute_difference_in_changes_between_members_as_percent_of_their_mean_size": 61.0}}}]}